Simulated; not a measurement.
{"series": "Paramagnetic Ir as an interstitial, at the charge 0, with S = 1/2", "what_changes": "the host or the site, and with them perhaps the atom that holds the spin", "about": "These values are gathered from the members' own records, and the series may have further members that aren't given here. A pair of members is compared in the methods that have both. The methods disagree on it if two put it in opposite orders, each by more than any stated margin, and it's otherwise too close to tell if one is within that margin. Signs are counted likewise. A percentage is null where the mean size is within the margin. Agreement between methods doesn't show that they're right.", "quantities": [{"quantity": "the isotropic hyperfine coupling of ¹⁹³Ir, in MHz", "methods_and_checks": ["These are calculated by DFT in VASP, in HSE06, a dielectric-dependent PBE0, r²SCAN and PBEsol, all at HSE06's static structure, with no spin–orbit coupling. Even in the hybrids, a small isotropic part can be off by tens of per cent or more for that reason, as each record's tests on radicals show. Each cell has one k-point. For the same spin density a coupling goes as 1/S. Against measured couplings, HSE06's median error in size was 7% for nuclei other than transition-metal guests' own, which passed our check, and 39% for those, which missed it: d³ and d⁵ ions were too small, and the d⁷ and d⁸ ions of Co, Ni and Cu too large."], "members": [{"member": "Ir_i(0) in 4H-SiC", "note": "the PAW file's error in its metal's a is large", "HSE06": -41.5, "DD-PBE0": -37.3, "PBEsol": -25.5}, {"member": "Ir_i(0) in monoclinic HfO₂", "note": "the PAW file's error in its metal's a is large; never the lowest charge", "HSE06": 204.0, "DD-PBE0": 201.0, "PBEsol": 217.0}, {"member": "Ir_i(0) in silicon", "note": "the PAW file's error in its metal's a is large. In PBEsol this coupling differs between the one k-point and a mesh by 23% of the larger.", "HSE06": -46.1, "DD-PBE0": -29.6, "PBEsol": -15.2}, {"member": "Ir_i(0) in wurtzite GaN", "note": "the PAW file's error in its metal's a is large"}, {"member": "Ir_i(0) in zinc-blende GaAs", "note": "the PAW file's error in its metal's a is large", "HSE06": -61.1, "DD-PBE0": -45.7, "PBEsol": -30.8}, {"member": "Ir_i(0) in α-Al₂O₃", "note": "the PAW file's error in its metal's a is large; never the lowest charge", "HSE06": -200.0, "DD-PBE0": -229.0, "PBEsol": -125.0}, {"member": "Ir_i(0) in α-quartz SiO₂", "note": "the PAW file's error in its metal's a is large", "HSE06": 323.0, "DD-PBE0": 296.0, "PBEsol": 352.0}, {"member": "Ir_i(0) in β-Si₃N₄", "note": "the PAW file's error in its metal's a is large", "HSE06": 114.0, "DD-PBE0": 105.0, "PBEsol": 175.0}]}, {"quantity": "the net spin in the space that is nearer to the guest than to any other atom, in electrons", "methods_and_checks": ["These are calculated by DFT in VASP, in HSE06, a dielectric-dependent PBE0, r²SCAN and PBEsol, all at HSE06's static structure, with no spin–orbit coupling. Even in the hybrids, a small isotropic part can be off by tens of per cent or more for that reason, as each record's tests on radicals show. Each cell has one k-point. For the same spin density a coupling goes as 1/S. Against measured couplings, HSE06's median error in size was 7% for nuclei other than transition-metal guests' own, which passed our check, and 39% for those, which missed it: d³ and d⁵ ions were too small, and the d⁷ and d⁸ ions of Co, Ni and Cu too large."], "members": [{"member": "Ir_i(0) in 4H-SiC", "note": "the PAW file's error in its metal's a is large", "HSE06": 0.257, "DD-PBE0": 0.245, "r²SCAN": 0.238, "PBEsol": 0.216}, {"member": "Ir_i(0) in monoclinic HfO₂", "note": "the PAW file's error in its metal's a is large; never the lowest charge", "HSE06": 0.578, "DD-PBE0": 0.572, "r²SCAN": 0.547, "PBEsol": 0.498}, {"member": "Ir_i(0) in silicon", "note": "the PAW file's error in its metal's a is large", "HSE06": 0.191, "DD-PBE0": 0.144, "r²SCAN": 0.151, "PBEsol": 0.088}, {"member": "Ir_i(0) in wurtzite GaN", "note": "the PAW file's error in its metal's a is large", "HSE06": 0.515, "DD-PBE0": 0.498, "r²SCAN": 0.471, "PBEsol": 0.434}, {"member": "Ir_i(0) in zinc-blende GaAs", "note": "the PAW file's error in its metal's a is large", "HSE06": 0.348, "DD-PBE0": 0.304, "r²SCAN": 0.323, "PBEsol": 0.265}, {"member": "Ir_i(0) in α-Al₂O₃", "note": "the PAW file's error in its metal's a is large; never the lowest charge", "HSE06": 0.758, "DD-PBE0": 0.773, "r²SCAN": 0.745, "PBEsol": 0.692}, {"member": "Ir_i(0) in α-quartz SiO₂", "note": "the PAW file's error in its metal's a is large", "HSE06": 0.887, "DD-PBE0": 0.91, "r²SCAN": 0.874, "PBEsol": 0.83}, {"member": "Ir_i(0) in β-Si₃N₄", "note": "the PAW file's error in its metal's a is large", "HSE06": 0.801, "DD-PBE0": 0.801, "r²SCAN": 0.778, "PBEsol": 0.731}], "agreement": {"margin": 0.02, "all methods": {"on_each_member's_sign": {"agree": 8, "disagree": 0}, "on_each_pair's_order": {"agree": 28, "disagree": 0}}, "DD-PBE0 against HSE06": {"on_each_member's_sign": {"agree": 8, "disagree": 0}, "on_each_pair's_order": {"agree": 28, "disagree": 0}, "mean_difference": -0.011, "mean_absolute_difference_as_percent_of_the_mean_size": 3.8, "mean_absolute_difference_in_changes_between_members_as_percent_of_their_mean_size": 9.5}, "r²SCAN against HSE06": {"on_each_member's_sign": {"agree": 8, "disagree": 0}, "on_each_pair's_order": {"agree": 28, "disagree": 0}, "mean_difference": -0.026, "mean_absolute_difference_as_percent_of_the_mean_size": 4.8, "mean_absolute_difference_in_changes_between_members_as_percent_of_their_mean_size": 4.4}, "PBEsol against HSE06": {"on_each_member's_sign": {"agree": 8, "disagree": 0}, "on_each_pair's_order": {"agree": 28, "disagree": 0}, "mean_difference": -0.0726, "mean_absolute_difference_as_percent_of_the_mean_size": 13.4, "mean_absolute_difference_in_changes_between_members_as_percent_of_their_mean_size": 7.0}}}]}